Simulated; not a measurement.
{"material": "P6/mmm NbAu₂(11-20) on Fm-3m PbS(100)", "family": "metals on semiconductors and insulators", "design": {"substrate": "PbS", "film": "NbAu2", "fit": 1}, "method": "One abrupt interface between two stoichiometric slabs in vacuum, at 0 K, with the film strained to the substrate. Indices are on the axes of each space group's standard setting. Each crystal was relaxed beforehand in r²SCAN+rVV10 in VASP. The learned potential PET-MAD ranked its faces and endings, and with D3 chose the arrangement, and but for magnetic metals and some other magnets set the film's thinning and inner displacements and each slab's far face, which DFT holds as they are. r²SCAN+rVV10 in our DFT code (PAW, 480 eV, dipole correction) relaxed up to 6 Å on each side of the interface, and the same atoms of each slab alone, for up to three pairs of endings. The values are those of the pair with the highest work of separation less the cost of its two cuts, which is the potential's less what the bare slabs gain in DFT. Band edges are those of the unstrained bulk crystals in HSE06, plus any spin–orbit shift, lined up by the atoms' potentials in each slab's middle, and followed to the interface along any field there. The spin–orbit shifts of PbS are HSE06's own, on that build. They're how far the whole zone's edges move, against the mean potential, when the coupling is turned on.", "check_against_measurements": {"summary": "The barriers were compared with published measurements on 249 pairs, whatever face was measured and with a pair's two barriers related by its measured gap, and were 0.45 eV off for electrons and 0.53 for holes (root mean square), with the largest misses on wide gaps. Their differences between two substrates under one metal beat predicting none, though for electrons only narrowly without the gaps of over 5 eV, but those between two metals on one substrate didn't: they were 0.44 eV off against 0.38, though 70% of those measured at 0.2 eV or more had the right sign. The works were compared with those of 62 pairs, mostly from liquid drops on ceramics or glass and then raised by 28% (the median by which the solid metals' calculated surface energies exceed their liquids' measured surface tensions), and were 0.76 J/m² too high on average, most of all on nitrides, SiC and diamond, and their differences were worse than predicting none (1.04 against 0.54 J/m²). The dipole is unchecked. Where two metals' barriers were calculated to differ by 0.65 eV or more, the measured difference was typically a third of that, so a ranking of metals is the calculation's, and may not hold in real contacts. The 25 electron barriers that were calculated at 0.6 eV or less, with 1.5 eV or more for holes, were 0.5 eV too low on average. About a fifth of the library was added after this comparison: most of its magnets, ordered alloys and semimetals, every crystal of over 24 atoms, and those with Pr, Nd or a noble gas. Eleven electron barriers with those metals, seven of them Cr's, were then 0.77 eV off, or 0.43 without Cr on BN, which was 2.2 eV too low. Three more were stopped unfinished.", "properties": {"electron barrier": {"bar": "missed, with an error in a change of substrate of 0.63 eV, against a bar of 0.40 and 1.31 for predicting no change", "least_change_taken_as_resolved": "0.65 eV"}, "hole barrier": {"bar": "missed, with an error in a change of substrate of 0.80 eV, against a bar of 0.40 and 1.71 for predicting no change", "least_change_taken_as_resolved": "0.8 eV"}}, "failed": {"a barrier's change between two metals on one substrate": "an error of 0.44 eV, against a bar of 0.40 and 0.38 for predicting no change", "work of separation": "an error in a change of 1.04 J/m², against a bar of 0.45 and 0.54 for predicting no change"}}, "known_limit": "Against measurements of liquid metals on crystals with a gap, this method's works of separation did worse than predicting no change. They are those of ideal, clean faces, and can be many times the measured ones, above all on diamond, SiC and nitrides. Our DFT code often warns that a k-mesh, which is shifted off Γ, lacks the crystal's symmetry. For 107 bulk crystals with that warning, the HSE06 gaps were within 0.1 eV of VASP's. Its effect on the slabs is untested.", "warnings": ["Nothing tests how far the two crystals would react in time, or whether this interface could be grown. Other faces, endings or oxygen contents can give very different values."], "caution": "Some of these results are doubtful; see the notes after them.", "substrate": {"formula": "PbS", "space_group": "Fm-3m", "lattice_lengths_A": [5.944, 5.944, 5.944], "face": "(100)", "cells_in_the_ending": 1, "outer_planes_before_relaxing": "PbS, PbS at 3.0 Å", "on_the_relaxed_bare_face": "each element's outermost atom lies at a depth of 0.0 Å for Pb and 0.0 Å for S", "hse06_gap_eV": 0.3, "r2scan_rvv10_gap_without_spin_orbit_coupling_eV": 0.59, "spin_orbit_coupling_included": true, "bare_ionisation_energy_eV": 4.4, "bare_electron_affinity_eV": 4.1}, "film": {"formula": "NbAu2", "space_group": "P6/mmm", "lattice_lengths_A": [4.65, 4.65, 2.733], "face": "(11-20)", "cells_in_the_ending": 1, "outer_planes_before_relaxing": "NbAu₂, NbAu₂ at 2.3 Å", "on_the_relaxed_bare_face": "each element's outermost atom lies at a depth of 0.0 Å for Au and 0.3 Å for Nb", "note": "The lattice lengths are the unstrained crystal's, and the bare levels the strained film's.", "bare_work_function_eV": 4.95}, "fit": "3 cells of NbAu₂(11-20) on 4 of PbS(100), with [0001] along [011], in 70.7 Å² and 109 atoms; the film is strained by +4.4% and +2.5% in the plane and −3.0% along its normal", "values": {"electron_barrier_eV": 0.05, "hole_barrier_eV": 0.25, "work_of_separation_J_per_m2": 1.74, "shortest_distance_across_A": 2.39, "interface_dipole_eV": 0.8}, "standard_errors": {}, "definitions": {"electron_barrier_eV": "The substrate's conduction edge less the Fermi level.", "hole_barrier_eV": "The Fermi level less the substrate's valence edge.", "work_of_separation_J_per_m2": "The energy to part the interface into two relaxed slabs, with the film still strained.", "shortest_distance_across_A": "The shortest distance between an atom of the substrate and one of the film.", "interface_dipole_eV": "How far joining raises the film's levels against the substrate's, from where a common vacuum level puts them."}, "search": ["the learned potential PET-MAD, with D3's dispersion, relaxed 32 placings, and has a work of separation of 1.69 J/m² for this one", "PbS ends, before relaxing and in one cell of its face, in PbS, PbS at 3.0 Å", "NbAu₂ ends, before relaxing and in one cell of its face, in NbAu₂, NbAu₂ at 2.3 Å"], "other_endings": [], "bonding": "shortest distance across 2.39 Å (Nb–S, the film's atom first); contacts within 1.17 times their covalent radii and 0.7 Å of both atoms' shortest: Nb–S 5.7 per nm² at 2.39–2.63 Å, Au–S 2.8 per nm² at 2.67 Å, Au–Pb 8.5 per nm² at 2.83–3.23 Å, Nb–Pb 1.4 per nm² at 3.14 Å", "structure": {"cell_A": [[8.407, 0.0, 0.0], [0.0, 8.407, 0.0], [0.0, 0.0, 46.08]], "symbols": "Pb S Pb S Pb S Pb S Pb S Pb S Pb S Pb S Pb S Pb S Pb S Pb S Pb S Pb S Pb S Pb S Pb S Pb S Pb S Pb S Pb S Pb S Pb S Pb S Pb S Pb S Pb S Pb S Pb S Pb S Pb S Pb S Nb Au Au Nb Au Au Nb Au Au Nb Au Au Nb Au Au Nb Au Au Nb Au Au Nb Au Au Nb Au Au Nb Au Au Nb Au Au Nb Au Au Nb Au Au Nb Au Au Nb Au Au", "substrate_atoms": 64, "positions_from_the_learned_potential_A": [[2.11, 2.1, 6.61], [0.01, 0.01, 6.66], [0.0, 8.4, 9.44], [2.11, 2.1, 9.39], [2.1, 2.1, 12.54], [0.0, 0.0, 12.54], [0.0, 0.0, 15.52], [2.1, 2.1, 15.52], [2.1, 2.1, 18.49], [0.0, 0.0, 18.49], [0.0, 0.0, 21.46], [2.1, 2.1, 21.46], [2.06, 2.08, 24.42], [8.4, 8.39, 24.27], [8.35, 8.15, 27.87], [1.99, 2.02, 27.3], [2.11, 6.31, 6.61], [0.01, 4.21, 6.66], [0.0, 4.2, 9.44], [2.11, 6.3, 9.39], [2.1, 6.3, 12.54], [0.0, 4.2, 12.54], [0.0, 4.2, 15.52], [2.1, 6.3, 15.52], [2.1, 6.3, 18.49], [0.0, 4.2, 18.49], [0.0, 4.2, 21.46], [2.1, 6.3, 21.46], [2.07, 6.32, 24.32], [0.01, 4.23, 24.4], [8.37, 3.86, 27.67], [2.44, 6.34, 28.59], [6.31, 2.1, 6.61], [4.21, 0.01, 6.66], [4.21, 8.4, 9.44], [6.31, 2.1, 9.39], [6.3, 2.1, 12.54], [4.2, 0.0, 12.54], [4.2, 0.0, 15.52], [6.3, 2.1, 15.52], [6.3, 2.1, 18.49], [4.2, 0.0, 18.49], [4.2, 0.0, 21.46], [6.3, 2.1, 21.46], [6.3, 2.08, 24.42], [4.21, 8.38, 24.29], [4.16, 0.13, 27.62], [6.34, 2.02, 27.3], [6.31, 6.31, 6.61], [4.21, 4.21, 6.66], [4.21, 4.2, 9.44], [6.31, 6.3, 9.39], [6.3, 6.3, 12.54], [4.2, 4.2, 12.54], [4.2, 4.2, 15.52], [6.3, 6.3, 15.52], [6.3, 6.3, 18.49], [4.2, 4.2, 18.49], [4.2, 4.2, 21.46], [6.3, 6.3, 21.46], [6.3, 6.33, 24.32], [4.19, 4.23, 24.49], [4.16, 3.83, 27.56], [5.86, 6.33, 28.59], [1.33, 7.1, 39.19], [8.34, 1.41, 39.47], [8.34, 4.39, 39.46], [1.33, 2.9, 37.23], [8.33, 5.73, 37.09], [8.34, 0.07, 37.09], [1.33, 7.1, 34.88], [8.33, 1.53, 34.88], [8.33, 4.26, 34.88], [1.33, 2.85, 32.58], [8.34, 5.75, 32.7], [8.34, 0.08, 32.7], [1.29, 7.08, 30.59], [8.35, 1.41, 30.34], [8.35, 4.3, 30.44], [6.93, 7.1, 39.19], [5.53, 1.41, 39.47], [5.53, 4.39, 39.46], [6.93, 2.9, 37.23], [5.53, 5.73, 37.09], [5.53, 0.07, 37.09], [6.93, 7.1, 34.88], [5.53, 1.53, 34.88], [5.53, 4.26, 34.88], [6.94, 2.84, 32.58], [5.53, 5.73, 32.64], [5.53, 0.07, 32.64], [6.98, 7.08, 30.59], [5.54, 1.34, 30.23], [5.53, 4.18, 30.39], [4.13, 7.1, 39.19], [2.73, 1.41, 39.47], [2.73, 4.39, 39.46], [4.13, 2.9, 37.23], [2.72, 5.73, 37.09], [2.73, 0.07, 37.09], [4.13, 7.1, 34.88], [2.73, 1.53, 34.88], [2.73, 4.26, 34.88], [4.14, 2.85, 32.53], [2.75, 5.74, 32.64], [2.74, 0.08, 32.63], [4.14, 7.05, 30.41], [2.75, 1.34, 30.23], [2.75, 4.18, 30.4]], "relaxed_positions_A": [[2.11, 2.1, 6.61], [0.01, 0.01, 6.66], [0.0, 8.4, 9.44], [2.11, 2.1, 9.39], [2.1, 2.1, 12.54], [0.0, 0.0, 12.54], [0.0, 0.0, 15.52], [2.1, 2.1, 15.52], [2.1, 2.1, 18.49], [0.0, 0.0, 18.49], [0.0, 0.0, 21.46], [2.1, 2.1, 21.46], [2.06, 2.06, 24.37], [8.4, 8.41, 24.28], [8.35, 8.17, 27.85], [1.98, 1.97, 27.24], [2.11, 6.31, 6.61], [0.01, 4.21, 6.66], [0.0, 4.2, 9.44], [2.11, 6.3, 9.39], [2.1, 6.3, 12.54], [0.0, 4.2, 12.54], [0.0, 4.2, 15.52], [2.1, 6.3, 15.52], [2.1, 6.3, 18.49], [0.0, 4.2, 18.49], [0.0, 4.2, 21.46], [2.1, 6.3, 21.46], [2.09, 6.32, 24.31], [-0.0, 4.22, 24.4], [8.37, 3.83, 27.67], [2.44, 6.23, 28.68], [6.31, 2.1, 6.61], [4.21, 0.01, 6.66], [4.21, 8.4, 9.44], [6.31, 2.1, 9.39], [6.3, 2.1, 12.54], [4.2, 0.0, 12.54], [4.2, 0.0, 15.52], [6.3, 2.1, 15.52], [6.3, 2.1, 18.49], [4.2, 0.0, 18.49], [4.2, 0.0, 21.46], [6.3, 2.1, 21.46], [6.32, 2.06, 24.37], [4.2, 8.39, 24.32], [4.16, 0.12, 27.69], [6.35, 1.98, 27.23], [6.31, 6.31, 6.61], [4.21, 4.21, 6.66], [4.21, 4.2, 9.44], [6.31, 6.3, 9.39], [6.3, 6.3, 12.54], [4.2, 4.2, 12.54], [4.2, 4.2, 15.52], [6.3, 6.3, 15.52], [6.3, 6.3, 18.49], [4.2, 4.2, 18.49], [4.2, 4.2, 21.46], [6.3, 6.3, 21.46], [6.3, 6.32, 24.31], [4.2, 4.24, 24.46], [4.16, 3.77, 27.54], [5.86, 6.23, 28.68], [1.34, 7.11, 39.21], [8.35, 1.42, 39.49], [8.35, 4.39, 39.49], [1.34, 2.9, 37.25], [8.34, 5.73, 37.11], [8.35, 0.07, 37.12], [1.34, 7.1, 34.9], [8.35, 1.54, 34.9], [8.35, 4.27, 34.9], [1.35, 2.88, 32.62], [8.35, 5.76, 32.7], [8.35, 0.1, 32.7], [1.32, 7.14, 30.59], [8.35, 1.41, 30.32], [8.35, 4.23, 30.47], [6.95, 7.11, 39.21], [5.55, 1.42, 39.49], [5.55, 4.39, 39.49], [6.94, 2.9, 37.25], [5.54, 5.73, 37.11], [5.55, 0.07, 37.12], [6.95, 7.1, 34.9], [5.54, 1.54, 34.9], [5.55, 4.27, 34.9], [6.93, 2.88, 32.62], [5.54, 5.72, 32.66], [5.54, 0.06, 32.68], [6.97, 7.14, 30.59], [5.53, 1.38, 30.3], [5.55, 4.19, 30.38], [4.15, 7.11, 39.21], [2.75, 1.42, 39.49], [2.74, 4.39, 39.49], [4.14, 2.9, 37.25], [2.74, 5.73, 37.11], [2.75, 0.07, 37.12], [4.14, 7.1, 34.9], [2.74, 1.54, 34.9], [2.74, 4.27, 34.9], [4.14, 2.9, 32.54], [2.75, 5.72, 32.66], [2.75, 0.07, 32.68], [4.14, 7.08, 30.48], [2.76, 1.38, 30.3], [2.74, 4.19, 30.38]], "largest_force_eV_per_A": 0.065}, "notes_on_the_results": {"warnings": ["Spin–orbit coupling may close or invert PbS's gap, so its edges may be out by a few tenths of an eV.", "The joined cell has rearranged, moving an atom of S in PbS by 1.4 Å, and another search could end elsewhere.", "The comparison with measurements had no search of the whole zone, and took every spin–orbit shift from r²SCAN, so it doesn't test how the edges of PbS are found here."]}, "run_times": ["structure search with the learned potential PET-MAD and D3 (109 atoms): 182 s on 16 vCPUs (AMD EPYC).", "r²SCAN+rVV10 potentials and edges of a bulk crystal in our DFT code (2 atoms): 5 s on 16 vCPUs (AMD EPYC).", "HSE06 band edges of a bulk crystal in our DFT code (2 atoms): 8 s on 16 vCPUs (AMD EPYC).", "r²SCAN+rVV10 relaxation of a slab in our DFT code, 3 runs (45 to 109 atoms): 20 to 490 s each on 16 vCPUs (AMD EPYC, Intel Xeon).", "r²SCAN+rVV10 single point of a slab in our DFT code, 3 runs (45 to 109 atoms): 42 to 259 s each on 16 vCPUs (AMD EPYC, Intel Xeon).", "HSE06 band edges of PbS, at listed points and over the zone, in our DFT code (2 atoms): 9 s on 16 vCPUs (AMD EPYC).", "HSE06 band edges of PbS over the zone, without and with spin–orbit coupling, each started from r²SCAN, in our DFT code (2 atoms): 54 s on 16 vCPUs (Intel Xeon)."]}